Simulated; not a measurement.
{"property": "nucleation of a metal on a surface: a small cluster, flat against heaped", "metal": "Rh", "atoms": 5, "substrate": "Mo(110)", "series": ["Rh clusters on Mo(110), by the number of atoms", "Clusters of 5 atoms on Mo(110), by the metal", "Clusters of 5 Rh atoms, by the substrate"], "slab": "The slab was cut from the bulk crystal, and its lowest 48 atoms are held. Its cell has 96 atoms.", "method": "Plane-wave PAW DFT, with a dipole correction, a 3×3 k-mesh and 0.15 eV of Gaussian smearing, from which the energies are extrapolated to none. r²SCAN+rVV10 (cutoff 450 eV) chose the structures. RPBE (420 eV) and PBEsol (420 eV) relaxed those again wherever they give a value, with no wider search. Each of these has its own lattice constant. In the DFT code each final energy had a search for lower electronic states with collinear spins, which doesn't try every magnetic order. There is no spin–orbit, zero-point or thermal term, and no vibrations were calculated. The free atom is in each method's lowest state, which needn't be the real atom's.", "search": "The learned potentials PET-MAD-S v1.6.0 and PET-OMat-S v1.0.0 (with D3) relaxed 200 random, grown and altered starts, and any that split or came within 4.3 Å of its periodic image was dropped. r²SCAN+rVV10 at 450 eV on a 2×2 k-mesh shifted off Γ began to relax 15 of their low structures, and went on with 4, of which 2 had the full settings. A potential also chose some of the relaxations' steps, but every structure here ends on DFT's own forces (at most 0.06 eV/Å, or 0.08 in the other relaxed methods).", "definitions": "A cluster is heaped if an atom sits on top of others, or stands over 1.2 Å above one and clearly further from the slab, so an upright one counts. Any other is called flat, and can be tilted, puckered or even three-dimensional. Either may be a saddle. One under which a bond of the slab has parted counts apart, as reacted. Reactions, alloying and defects weren't searched for. But for their difference, the energies are of the lower of flat and heaped, and a positive binding is a gain.", "known_errors": "This method missed our own marks against measurements. In r²SCAN+rVV10, dimers' binding on metals had a median error of 47% (0.09 eV; always guessing the measured median gives 34%), too strong in 6 of 14, with the right sign in 10 of 11 changes over 0.1 eV. Lone atoms' binding, nearly all on metals, had a median error of 26% (0.53 eV; always guessing the measured median gives 15%), too strong in 21 of 26, with the right sign in 48 of 62 changes over 0.1 eV. Whether the flat cluster of six is the lower gave the observed wetting in 50 of 59 pairs, and wrongly said 'wets' in 9 and 'does not wet' in 0, while guessing that metals alone are wetted gets 50. No nitride, silica or passivated face was among these. A search of twice the effort from another seed, on 25 random pairs of this sort, ended over 0.1 eV lower for 8 of 129 structures and as much higher for 1 (by at most 1.2 eV, or 11% of that one's binding against free atoms). It found 6 forms that the first hadn't, and missed 3. With a denser mesh (and a metal one layer thicker) or a wider sheet, the binding per atom of 12 clusters of four against free atoms moved by at most 0.09 eV (2%). Heaped less flat moved by at most 0.11 eV (10% of its mean size), but for one case whose new search missed the lowest heap, by 2.0 eV.", "energies_eV": {"heaped less flat, for the whole cluster (positive if flat is lower)": {"r²SCAN+rVV10": 2.73, "RPBE": 2.57, "PBEsol": 2.52}, "binding per atom, against lone adatoms": {"r²SCAN+rVV10": 0.17, "RPBE": 0.11, "PBEsol": 0.21}, "binding of the last atom, against a lone adatom": {"r²SCAN+rVV10": 0.29, "RPBE": 0.2, "PBEsol": 0.33}, "energy per atom over the bulk metal": {"r²SCAN+rVV10": -0.38, "RPBE": -0.57, "PBEsol": -0.32}, "binding per atom, against free atoms": {"r²SCAN+rVV10": 6.16, "RPBE": 5.55, "PBEsol": 6.99}, "binding against two clusters, of 3 and 2 atoms": {"r²SCAN+rVV10": 0.51, "RPBE": 0.39, "PBEsol": 0.52}}, "agreement_on_the_sign": {"heaped less flat, for the whole cluster (positive if flat is lower)": "all 3 methods agree", "binding per atom, against lone adatoms": "all 3 methods agree"}, "structures_in_r²SCAN+rVV10": {"surface_cell_ang": [[10.89, -7.7], [7.26, 10.27]], "flat": {"shape": "a line", "raised_atoms": 0, "distances_between_neighbours_ang": [2.77, 2.77, 2.78, 2.78], "each_atom's_nearest_in_the_slab_ang": ["Mo 2.42, Mo 2.51, Mo 2.76", "Mo 2.46, Mo 2.47, Mo 2.76", "Mo 2.46, Mo 2.46, Mo 2.81, Mo 2.82", "Mo 2.46, Mo 2.47, Mo 2.77, Mo 2.83", "Mo 2.42, Mo 2.50, Mo 2.77"], "heights_over_the_clean_slab's_highest_atom_but_H_ang": [1.86, 1.86, 1.87, 1.86, 1.86], "largest_move_of_a_slab_atom_but_H_ang": 0.17, "bader_charge_e": -3.01, "atoms'_Hirshfeld_moments_muB": [0.0, 0.0, 0.0, 0.0, 0.0], "moment_of_the_cell_muB": 0.0, "work_function_eV": 4.38, "binding_within_the_cluster_lifted_off_and_frozen_eV": 5.96, "binding_of_that_frozen_cluster_to_the_slab_eV": 24.85, "distance_to_its_periodic_image_ang": 7.5, "atoms_from_its_middle_ang": ["Rh 5.55 0.04 0.00", "Rh 2.77 -0.04 0.00", "Rh 0.00 0.00 0.01", "Rh -2.77 0.04 0.00", "Rh -5.55 -0.04 0.00"], "nearest_slab_atoms_ang": ["Mo 6.42 1.37 -1.83", "Mo -6.43 -1.36 -1.83", "Mo 1.04 1.34 -1.77", "Mo -1.05 -1.34 -1.77", "Mo -1.70 1.36 -1.78", "Mo 1.70 -1.36 -1.78", "Mo 3.73 1.36 -1.80", "Mo -3.74 -1.36 -1.79", "Mo -4.44 1.34 -1.78", "Mo 4.44 -1.33 -1.78", "Mo 7.19 -1.27 -1.80", "Mo -7.19 1.27 -1.80"]}, "heaped": {"shape": "three-dimensional", "raised_atoms": 1, "distances_between_neighbours_ang": [2.53, 2.53, 2.63, 2.63, 2.69, 2.69, 2.69, 2.69], "each_atom's_nearest_in_the_slab_ang": ["Mo 3.52", "Mo 2.48, Mo 2.49, Mo 2.68", "Mo 2.39, Mo 2.53", "Mo 2.49, Mo 2.49, Mo 2.68", "Mo 2.39, Mo 2.53"], "heights_over_the_clean_slab's_highest_atom_but_H_ang": [3.65, 1.92, 1.89, 1.92, 1.89], "largest_move_of_a_slab_atom_but_H_ang": 0.14, "bader_charge_e": -2.08, "atoms'_Hirshfeld_moments_muB": [0.0, 0.0, 0.0, 0.0, 0.0], "moment_of_the_cell_muB": 0.0, "work_function_eV": 4.57, "binding_within_the_cluster_lifted_off_and_frozen_eV": 11.81, "binding_of_that_frozen_cluster_to_the_slab_eV": 16.27, "distance_to_its_periodic_image_ang": 8.9, "atoms_from_its_middle_ang": ["Rh 0.00 0.00 1.40", "Rh -1.62 1.15 -0.33", "Rh -1.05 -1.48 -0.37", "Rh 1.62 -1.15 -0.33", "Rh 1.05 1.48 -0.37"], "nearest_slab_atoms_ang": ["Mo 1.90 2.68 -2.25", "Mo -1.90 -2.68 -2.25", "Mo -2.79 -0.07 -2.16", "Mo 0.86 -2.65 -2.16", "Mo 2.79 0.07 -2.16", "Mo -0.86 2.65 -2.16", "Mo 0.00 0.00 -2.13", "Mo -3.55 2.51 -2.15", "Mo 3.55 -2.51 -2.15"]}}, "lone_adatom": {"binding_against_the_free_atom_eV": {"r²SCAN+rVV10": 5.99, "RPBE": 5.45, "PBEsol": 6.79}, "in_r²SCAN+rVV10": {"each_atom's_nearest_in_the_slab_ang": ["Mo 2.43, Mo 2.43"], "heights_over_the_clean_slab's_highest_atom_but_H_ang": [1.83], "largest_move_of_a_slab_atom_but_H_ang": 0.09, "bader_charge_e": -0.66, "atoms'_Hirshfeld_moments_muB": [0.0], "moment_of_the_cell_muB": 0.0, "work_function_eV": 4.6}}, "free_atom's_unpaired_electrons": {"r²SCAN+rVV10": 3.0, "RPBE": 3.0, "PBEsol": 3.0}, "bulk_metal_cohesive_energy_eV": {"r²SCAN+rVV10": 5.79, "RPBE": 4.99, "PBEsol": 6.68}, "clean_slab_in_r²SCAN+rVV10": {"work_function_eV": 4.75}, "other_runs": "Those of the lone adatom, the clean slab and the other references are in this pair's record of two atoms, and each smaller cluster's in its own.", "run_times": ["search for a cluster's structures on the learned potential PET-MAD-S v1.6.0 (101 atoms): 483 s on 8 vCPUs (AMD EPYC).", "search for a cluster's structures on the learned potential PET-OMat-S v1.0.0 (101 atoms): 346 s on 8 vCPUs (AMD EPYC).", "r²SCAN+rVV10 points of a first look at a cluster (first steps chosen on PET-MAD-S v1.6.0, corrected to them), in the DFT code, 7 runs (101 atoms): 419 to 733 s each on 16 vCPUs (AMD EPYC, Intel Xeon).", "r²SCAN+rVV10 points of a first look at a cluster (first steps chosen on PET-OMat-S v1.0.0, corrected to them), in the DFT code, 8 runs (101 atoms): 254 to 588 s each on 16 vCPUs (AMD EPYC, Intel Xeon).", "r²SCAN+rVV10 points that relax a cluster (first steps chosen on PET-OMat-S v1.0.0, corrected to them), in the DFT code, 3 runs (101 atoms): 328 to 754 s each on 8 vCPUs (Intel Xeon).", "r²SCAN+rVV10 points that relax a cluster (first steps chosen on PET-MAD-S v1.6.0, corrected to them), in the DFT code (101 atoms): 326 s on 8 vCPUs (Intel Xeon).", "r²SCAN+rVV10 points that relax a cluster, with the search for lower states (first steps chosen on PET-OMat-S v1.0.0, corrected to them), in the DFT code (101 atoms): 447 s on 32 vCPUs (AMD EPYC).", "r²SCAN+rVV10 points that relax a cluster, with the search for lower states (first steps chosen on PET-MAD-S v1.6.0, corrected to them), in the DFT code (101 atoms): 770 s on 32 vCPUs (Intel Xeon).", "RPBE points that relax a cluster, with the search for lower states (first steps chosen on PET-OMat-S v1.0.0, corrected to them), in the DFT code (101 atoms): 305 s on 32 vCPUs (AMD EPYC).", "PBEsol points that relax a cluster, with the search for lower states (first steps chosen on PET-OMat-S v1.0.0, corrected to them), in the DFT code (101 atoms): 315 s on 32 vCPUs (Intel Xeon).", "r²SCAN+rVV10 single points of a cluster lifted off its slab, with the search for lower states, in the DFT code, 2 runs (5 atoms): 511 to 2,125 s each on 8 vCPUs (AMD EPYC, Intel Xeon).", "RPBE points that relax a cluster, with the search for lower states (first steps chosen on PET-MAD-S v1.6.0, corrected to them), in the DFT code (101 atoms): 198 s on 32 vCPUs (AMD EPYC).", "PBEsol points that relax a cluster, with the search for lower states (first steps chosen on PET-MAD-S v1.6.0, corrected to them), in the DFT code (101 atoms): 317 s on 32 vCPUs (AMD EPYC)."]}